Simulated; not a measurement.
{"series": "added HX (7.3 per nm², or 5 for each (1×1) cell of the unreconstructed face), on a rearranged form of bare β-Ga₂O₃(010)", "what_changes": "the halogen X", "about": "These values are gathered from the members' own records, and the series may have further members that aren't given here. A pair of members is compared in the methods that have both. The methods disagree on it if two put it in opposite orders, each by more than any stated margin, and it's otherwise too close to tell if one is within that margin. Signs are counted likewise. A percentage is null where the mean size is within the margin. Agreement between methods doesn't show that they're right.", "quantities": [{"quantity": "the mean energy of HX(g) → HX(surface, split or whole), in eV", "methods_and_checks": ["r²SCAN+rVV10, on the lowest structures that a search on learned potentials and DFT's relaxations found. A mean or a change counts from the starting surface. RPBE, rev-vdW-DF2 and HSE06 are single points on the r²SCAN+rVV10 structures and lattice, and of those only rev-vdW-DF2 has dispersion. The cell keeps the untreated lattice, so a modified layer can be strained. Energies have no zero-point, thermal or spin–orbit terms, and none is a barrier. These values haven't been checked against measurements. The starting surface is a rearranged form, which a search with nothing added found below the surface as it was first made."], "members": [{"member": "F", "note": "Back bonds broken in the cell: 14. Added atoms that lie beneath a neighbour, other than H on N, O or a halogen: 0. Atoms other than H, N, O, S and halogens that lie over 1.2 Å from the starting places that they best match: 4 Ga (up to 5.0 Å). Still whole: 0 of the 10 HF. New bonds among the surface's own atoms: 10 Ga–O. These changes count from the rearranged start. Of the back bonds of the surface as it was first made it breaks fewer (none), so some may only undo that rearrangement.", "r²SCAN+rVV10": -1.91, "RPBE": -1.07, "rev-vdW-DF2": -1.6, "HSE06": -1.56}, {"member": "Cl", "note": "Back bonds broken in the cell: 15. Added atoms that lie beneath a neighbour, other than H on N, O or a halogen: 1. Atoms other than H, N, O, S and halogens that lie over 1.2 Å from the starting places that they best match: 5 Ga (up to 5.0 Å; 1 lifted by over 1.5 Å, and at most 2.0). Still whole: 0 of the 10 HCl. New bonds among the surface's own atoms: 8 Ga–O. These changes count from the rearranged start. Of the back bonds of the surface as it was first made it breaks fewer (5), so some may only undo that rearrangement.", "r²SCAN+rVV10": -1.96, "RPBE": -1.12, "rev-vdW-DF2": -1.7, "HSE06": -1.65}, {"member": "Br", "note": "Back bonds broken in the cell: 15. Added atoms that lie beneath a neighbour, other than H on N, O or a halogen: 1. Atoms other than H, N, O, S and halogens that lie over 1.2 Å from the starting places that they best match: 5 Ga (up to 5.0 Å; 1 lifted by over 1.5 Å, and at most 2.2). Still whole: 0 of the 10 HBr. New bonds among the surface's own atoms: 8 Ga–O. These changes count from the rearranged start. Of the back bonds of the surface as it was first made it breaks fewer (5), so some may only undo that rearrangement.", "r²SCAN+rVV10": -2.05, "RPBE": -1.16, "rev-vdW-DF2": -1.78, "HSE06": -1.7}], "agreement": {"margin": 0.03, "all methods": {"on_each_member's_sign": {"agree": 3, "disagree": 0}, "on_each_pair's_order": {"agree": 3, "disagree": 0}}, "RPBE against r²SCAN+rVV10": {"on_each_member's_sign": {"agree": 3, "disagree": 0}, "on_each_pair's_order": {"agree": 3, "disagree": 0}, "mean_difference": 0.857, "mean_absolute_difference_as_percent_of_the_mean_size": 43.4, "mean_absolute_difference_in_changes_between_members_as_percent_of_their_mean_size": 35.7}, "rev-vdW-DF2 against r²SCAN+rVV10": {"on_each_member's_sign": {"agree": 3, "disagree": 0}, "on_each_pair's_order": {"agree": 3, "disagree": 0}, "mean_difference": 0.28, "mean_absolute_difference_as_percent_of_the_mean_size": 14.2, "mean_absolute_difference_in_changes_between_members_as_percent_of_their_mean_size": 35.7}, "HSE06 against r²SCAN+rVV10": {"on_each_member's_sign": {"agree": 3, "disagree": 0}, "on_each_pair's_order": {"agree": 3, "disagree": 0}, "mean_difference": 0.337, "mean_absolute_difference_as_percent_of_the_mean_size": 17.1, "mean_absolute_difference_in_changes_between_members_as_percent_of_their_mean_size": 28.6}}}, {"quantity": "the rise of the vacuum level over the slab's inside, in eV", "methods_and_checks": ["r²SCAN+rVV10, on the lowest structures that a search on learned potentials and DFT's relaxations found. A mean or a change counts from the starting surface. RPBE, rev-vdW-DF2 and HSE06 are single points on the r²SCAN+rVV10 structures and lattice, and of those only rev-vdW-DF2 has dispersion. The cell keeps the untreated lattice, so a modified layer can be strained. Energies have no zero-point, thermal or spin–orbit terms, and none is a barrier. These values haven't been checked against measurements. The starting surface is a rearranged form, which a search with nothing added found below the surface as it was first made. A rebuilt layer's shift of levels depends on the structure that its search ended in, which all the methods share. In 76 such layers a second search moved it by a mean 22% (0.24 eV) in r²SCAN+rVV10, and by up to 2 eV, with a change of sign. It moved 78 plain overlayers' shifts by a mean 4%, and seven of those by 0.05 to 0.5 eV."], "members": [{"member": "F", "r²SCAN+rVV10": 0.18, "RPBE": 0.21, "rev-vdW-DF2": 0.18, "HSE06": 0.23}, {"member": "Cl", "r²SCAN+rVV10": 0.15, "RPBE": 0.22, "rev-vdW-DF2": 0.1, "HSE06": 0.17}, {"member": "Br", "r²SCAN+rVV10": -0.02, "RPBE": 0.03, "rev-vdW-DF2": -0.11, "HSE06": -0.01}], "agreement": {"margin": 0.03, "all methods": {"on_each_member's_sign": {"agree": 2, "disagree": 0, "too_close_to_tell": 1}, "on_each_pair's_order": {"agree": 2, "disagree": 0, "too_close_to_tell": 1}}, "RPBE against r²SCAN+rVV10": {"on_each_member's_sign": {"agree": 2, "disagree": 0, "too_close_to_tell": 1}, "on_each_pair's_order": {"agree": 2, "disagree": 0, "too_close_to_tell": 1}, "mean_difference": 0.05, "mean_absolute_difference_as_percent_of_the_mean_size": 42.9, "mean_absolute_difference_in_changes_between_members_as_percent_of_their_mean_size": 20.0}, "rev-vdW-DF2 against r²SCAN+rVV10": {"on_each_member's_sign": {"agree": 2, "disagree": 0, "too_close_to_tell": 1}, "on_each_pair's_order": {"agree": 2, "disagree": 0, "too_close_to_tell": 1}, "mean_difference": -0.0467, "mean_absolute_difference_as_percent_of_the_mean_size": 40.0, "mean_absolute_difference_in_changes_between_members_as_percent_of_their_mean_size": 45.0}, "HSE06 against r²SCAN+rVV10": {"on_each_member's_sign": {"agree": 2, "disagree": 0, "too_close_to_tell": 1}, "on_each_pair's_order": {"agree": 2, "disagree": 0, "too_close_to_tell": 1}, "mean_difference": 0.0267, "mean_absolute_difference_as_percent_of_the_mean_size": 22.9, "mean_absolute_difference_in_changes_between_members_as_percent_of_their_mean_size": 20.0}}}, {"quantity": "the energy to take off GaX₃(g), in eV", "methods_and_checks": ["r²SCAN+rVV10. Each value is one local removal from the lowest structure that a search found, with ligands from within 5 Å. What stays behind was only relaxed, so a value is an upper bound, and can jump by several eV between members with the atom that was within reach and how well its hole heals. All the methods share those structures, so their agreement doesn't make such a jump a trend in etching. None has been checked against a measurement. RPBE, rev-vdW-DF2 and HSE06 are single points on the r²SCAN+rVV10 structures and lattice, and of those only rev-vdW-DF2 has dispersion. The cell keeps the untreated lattice, so a modified layer can be strained. Energies have no zero-point, thermal or spin–orbit terms, and none is a barrier."], "members": [{"member": "F", "note": "Bonds cut: 4 Ga–O and 1 Ga–F. It had 2 of its 3 ligands, and took 1 from other atoms.", "r²SCAN+rVV10": 4.51, "RPBE": 2.13, "rev-vdW-DF2": 3.64, "HSE06": 3.48}, {"member": "Cl", "note": "Bonds cut: 1 Ga–O. It had 3 of its 3 ligands already.", "r²SCAN+rVV10": 1.67, "RPBE": 0.22, "rev-vdW-DF2": 1.37, "HSE06": 0.9}, {"member": "Br", "note": "Bonds cut: 1 Ga–O. It had 3 of its 3 ligands already. With the rest in its lowest known form it would be 1.37 eV in r²SCAN+rVV10.", "r²SCAN+rVV10": 1.53, "RPBE": 0.02, "rev-vdW-DF2": 1.26, "HSE06": 0.7}], "agreement": {"margin": 0.03, "all methods": {"on_each_member's_sign": {"agree": 2, "disagree": 0, "too_close_to_tell": 1}, "on_each_pair's_order": {"agree": 3, "disagree": 0}}, "RPBE against r²SCAN+rVV10": {"on_each_member's_sign": {"agree": 2, "disagree": 0, "too_close_to_tell": 1}, "on_each_pair's_order": {"agree": 3, "disagree": 0}, "mean_difference": -1.78, "mean_absolute_difference_as_percent_of_the_mean_size": 69.3, "mean_absolute_difference_in_changes_between_members_as_percent_of_their_mean_size": 31.2}, "rev-vdW-DF2 against r²SCAN+rVV10": {"on_each_member's_sign": {"agree": 3, "disagree": 0}, "on_each_pair's_order": {"agree": 3, "disagree": 0}, "mean_difference": -0.48, "mean_absolute_difference_as_percent_of_the_mean_size": 18.7, "mean_absolute_difference_in_changes_between_members_as_percent_of_their_mean_size": 20.1}, "HSE06 against r²SCAN+rVV10": {"on_each_member's_sign": {"agree": 3, "disagree": 0}, "on_each_pair's_order": {"agree": 3, "disagree": 0}, "mean_difference": -0.877, "mean_absolute_difference_as_percent_of_the_mean_size": 34.1, "mean_absolute_difference_in_changes_between_members_as_percent_of_their_mean_size": 8.7}}}, {"quantity": "the energy to take off H₂O(g), in eV", "methods_and_checks": ["r²SCAN+rVV10. Each value is one local removal from the lowest structure that a search found, with ligands from within 5 Å. What stays behind was only relaxed, so a value is an upper bound, and can jump by several eV between members with the atom that was within reach and how well its hole heals. All the methods share those structures, so their agreement doesn't make such a jump a trend in etching. None has been checked against a measurement. RPBE, rev-vdW-DF2 and HSE06 are single points on the r²SCAN+rVV10 structures and lattice, and of those only rev-vdW-DF2 has dispersion. The cell keeps the untreated lattice, so a modified layer can be strained. Energies have no zero-point, thermal or spin–orbit terms, and none is a barrier."], "members": [{"member": "F", "note": "Bonds cut: 2 Ga–O and 1 O–H. It had 1 of its 2 ligands, and took 1 from other atoms.", "r²SCAN+rVV10": 1.79, "RPBE": 0.69, "rev-vdW-DF2": 1.5, "HSE06": 1.32}, {"member": "Cl", "note": "Bonds cut: 2 Ga–O and 1 O–H. It had 1 of its 2 ligands, and took 1 from other atoms.", "r²SCAN+rVV10": 1.1, "RPBE": 0.95, "rev-vdW-DF2": 1.01, "HSE06": 1.07}, {"member": "Br", "note": "Bonds cut: 2 Ga–O and 1 O–H. It had 1 of its 2 ligands, and took 1 from other atoms.", "r²SCAN+rVV10": 2.3, "RPBE": 1.23, "rev-vdW-DF2": 1.93, "HSE06": 1.97}], "agreement": {"margin": 0.03, "all methods": {"on_each_member's_sign": {"agree": 3, "disagree": 0}, "on_each_pair's_order": {"agree": 2, "disagree": 1}}, "RPBE against r²SCAN+rVV10": {"on_each_member's_sign": {"agree": 3, "disagree": 0}, "on_each_pair's_order": {"agree": 2, "disagree": 1}, "mean_difference": -0.773, "mean_absolute_difference_as_percent_of_the_mean_size": 44.7, "mean_absolute_difference_in_changes_between_members_as_percent_of_their_mean_size": 79.2}, "rev-vdW-DF2 against r²SCAN+rVV10": {"on_each_member's_sign": {"agree": 3, "disagree": 0}, "on_each_pair's_order": {"agree": 3, "disagree": 0}, "mean_difference": -0.25, "mean_absolute_difference_as_percent_of_the_mean_size": 14.5, "mean_absolute_difference_in_changes_between_members_as_percent_of_their_mean_size": 23.3}, "HSE06 against r²SCAN+rVV10": {"on_each_member's_sign": {"agree": 3, "disagree": 0}, "on_each_pair's_order": {"agree": 3, "disagree": 0}, "mean_difference": -0.277, "mean_absolute_difference_as_percent_of_the_mean_size": 16.0, "mean_absolute_difference_in_changes_between_members_as_percent_of_their_mean_size": 36.7}}}]}